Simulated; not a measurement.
{"material": "R-3m Bi(01-12) on Cmc2₁ Si₂N₂O(010)", "family": "metals on semiconductors and insulators", "design": {"substrate": "Si2N2O", "film": "Bi", "fit": 1}, "method": "One abrupt interface between two stoichiometric slabs in vacuum, at 0 K, with the film strained to the substrate. Each crystal was relaxed beforehand in r²SCAN+rVV10 in VASP. The learned potential PET-MAD ranked its faces and endings, and with D3 chose the arrangement, and but for a ferromagnet set the film's thinning and inner displacements and each slab's far face, which DFT holds as they are. r²SCAN+rVV10 in our DFT code (PAW, 480 eV, dipole correction) relaxed up to 6 Å on each side of the interface, and the same atoms of each slab alone, for up to three pairs of endings. The values are those of the pair with the highest work of separation less what its two cuts cost in the potential. Band edges are those of the unstrained bulk crystals in HSE06, plus any spin–orbit shift from r²SCAN in VASP, lined up by the atoms' potentials in each slab's middle, and followed to the interface along any field there.", "check_against_measurements": {"summary": "The barriers were compared with published measurements on 249 pairs, whatever face was measured and with a pair's two barriers related by its measured gap, and were 0.45 eV off for electrons and 0.53 for holes (root mean square), with the largest misses on wide gaps. Their differences between two substrates under one metal beat predicting none, though for electrons only narrowly without the gaps of over 5 eV, but those between two metals on one substrate didn't: they were 0.44 eV off against 0.38, though 70% of those measured at 0.2 eV or more had the right sign. The works were compared with those of 62 pairs, mostly from liquid drops on ceramics or glass and then raised by 28% (the median by which the solid metals' calculated surface energies exceed their liquids' measured surface tensions), and were 0.76 J/m² too high on average, most of all on nitrides, SiC and diamond, and their differences were worse than predicting none (1.04 against 0.54 J/m²). The dipole is unchecked. Where two metals' barriers were calculated to differ by 0.65 eV or more, the measured difference was typically a third of that, so a ranking of metals is the calculation's, and may not hold in real contacts. The 25 electron barriers that were calculated at 0.6 eV or less, with 1.5 eV or more for holes, were 0.5 eV too low on average. About a fifth of the library was added after this comparison: most of its magnets, ordered alloys and semimetals, every crystal of over 24 atoms, and those with Pr, Nd or a noble gas. Eleven electron barriers with those metals, seven of them Cr's, were then 0.77 eV off, or 0.43 without Cr on BN, which was 2.2 eV too low. Three more were stopped unfinished.", "properties": {"electron barrier": {"bar": "missed, with an error in a change of substrate of 0.63 eV, against a bar of 0.40 and 1.31 for predicting no change", "least_change_taken_as_resolved": "0.65 eV"}, "hole barrier": {"bar": "missed, with an error in a change of substrate of 0.80 eV, against a bar of 0.40 and 1.71 for predicting no change", "least_change_taken_as_resolved": "0.8 eV"}}, "failed": {"a barrier's change between two metals on one substrate": "an error of 0.44 eV, against a bar of 0.40 and 0.38 for predicting no change", "work of separation": "an error in a change of 1.04 J/m², against a bar of 0.45 and 0.54 for predicting no change"}}, "warnings": ["Nothing tests whether the two crystals would react, or whether this interface could be grown. Other faces, endings or oxygen contents can give very different values."], "caution": "Some of these results are doubtful; see the notes after them.", "substrate": {"formula": "Si2N2O", "space_group": "Cmc2_1", "lattice_lengths_A": [8.874, 5.489, 4.849], "face": "(010)", "cells_in_the_ending": 1, "outer_planes_before_relaxing": "Si₂N₂, O at 0.5 Å, O at 0.9 Å, Si₂N₂ at 1.3 Å", "hse06_gap_eV": 6.65, "spin_orbit_coupling_included": false, "bare_ionisation_energy_eV": 7.91, "bare_electron_affinity_eV": 1.26}, "film": {"formula": "Bi", "space_group": "R-3m", "lattice_lengths_A": [4.524, 4.524, 12.052], "face": "(01-12)", "cells_in_the_ending": 1, "outer_planes_before_relaxing": "Bi₂, Bi₂ at 3.4 Å", "bare_work_function_eV": 4.02}, "fit": "2 cells of Bi(01-12) on 1 of Si₂N₂O(010), with [01-1-1] along [001], in 43.0 Å² and 86 atoms; the film is strained by +1.2% and −1.9% in the plane and +0.2% along its normal", "values": {"electron_barrier_eV": 4.51, "hole_barrier_eV": 2.14, "work_of_separation_J_per_m2": 0.74, "shortest_distance_across_A": 2.81, "interface_dipole_eV": -1.75}, "standard_errors": {}, "definitions": {"electron_barrier_eV": "The substrate's conduction edge less the Fermi level.", "hole_barrier_eV": "The Fermi level less the substrate's valence edge.", "work_of_separation_J_per_m2": "The energy to part the interface into two relaxed slabs, with the film still strained.", "shortest_distance_across_A": "The shortest distance between an atom of the substrate and one of the film.", "interface_dipole_eV": "How far joining raises the film's levels against the substrate's, from where a common vacuum level puts them."}, "search": ["the learned potential PET-MAD, with D3's dispersion, relaxed 32 placings of 2 pairs of endings, and has a work of separation of 0.69 J/m² for this one", "Si₂N₂O ends, before relaxing and in one cell of its face, in Si₂N₂, O at 0.5 Å, O at 0.9 Å, Si₂N₂ at 1.3 Å", "Bi ends, before relaxing and in one cell of its face, in Bi₂, Bi₂ at 3.4 Å"], "other_endings": ["in the same DFT with Si₂N₂O ending in O, Si₂N₂ at 0.4 Å, Si₂N₂ at 1.9 Å, O at 2.3 Å, which ranks 0.17 J/m² behind: electron barrier 4.65 eV, hole barrier 2.00 eV, dipole −1.39 eV and work of separation 0.77 J/m²"], "bonding": "shortest distance across 2.81 Å (Bi–Si, the film's atom first); contacts within 1.17 times their covalent radii and 0.7 Å of both atoms' shortest: Bi–Si 4.6 per nm² at 2.81 Å", "structure": {"cell_A": [[4.849, 0.0, 0.0], [0.0, 8.874, 0.0], [0.0, 0.0, 43.2]], "symbols": "N N Si Si O O Si Si N N N N Si Si O O Si Si N N N N Si Si O O Si Si N N N N Si Si O O Si Si N N N N Si Si O O Si Si N N N N Si Si O O Si Si N N N N Si Si O O Si Si N N Bi Bi Bi Bi Bi Bi Bi Bi Bi Bi Bi Bi Bi Bi Bi Bi", "substrate_atoms": 70, "positions_from_the_learned_potential_A": [[3.15, 6.3, 6.71], [3.15, 2.57, 6.71], [4.65, 5.89, 7.07], [4.65, 2.98, 7.07], [0.42, 4.44, 6.7], [2.53, 0.0, 7.6], [2.44, 7.27, 7.87], [2.44, 1.61, 7.87], [0.77, 6.82, 8.09], [0.77, 2.06, 8.09], [3.17, 1.9, 9.46], [3.17, 6.98, 9.46], [4.85, 1.57, 9.59], [4.85, 7.3, 9.58], [0.31, 8.87, 9.83], [2.67, 4.44, 10.33], [2.43, 2.86, 10.67], [2.43, 6.02, 10.67], [0.75, 2.5, 10.83], [0.75, 6.38, 10.83], [3.17, 6.37, 12.19], [3.17, 2.51, 12.19], [4.85, 6.0, 12.34], [4.85, 2.87, 12.34], [0.25, 4.44, 12.68], [2.68, 0.0, 13.08], [2.42, 7.31, 13.42], [2.42, 1.57, 13.42], [0.75, 6.94, 13.57], [0.75, 1.93, 13.57], [3.17, 1.93, 14.93], [3.17, 6.94, 14.93], [4.85, 1.57, 15.08], [4.85, 7.31, 15.08], [0.25, 0.0, 15.42], [2.68, 4.44, 15.83], [2.42, 2.87, 16.17], [2.42, 6.0, 16.17], [0.75, 2.51, 16.31], [0.75, 6.37, 16.31], [3.17, 6.37, 17.68], [3.17, 2.51, 17.68], [4.85, 6.0, 17.83], [4.85, 2.87, 17.83], [0.25, 4.44, 18.17], [2.68, 0.0, 18.57], [2.42, 7.31, 18.91], [2.42, 1.57, 18.91], [0.75, 6.94, 19.06], [0.75, 1.93, 19.06], [3.17, 1.93, 20.42], [3.17, 6.94, 20.42], [4.85, 1.57, 20.57], [4.85, 7.3, 20.57], [0.25, 0.0, 20.9], [2.71, 4.44, 21.34], [2.42, 2.87, 21.66], [2.42, 6.0, 21.66], [0.74, 2.54, 21.77], [0.74, 6.33, 21.77], [3.18, 6.41, 23.16], [3.18, 2.46, 23.16], [0.02, 6.04, 23.34], [0.02, 2.84, 23.34], [0.18, 4.44, 23.65], [2.8, 0.0, 24.32], [2.32, 7.32, 24.33], [2.32, 1.56, 24.33], [0.73, 6.98, 24.52], [0.73, 1.9, 24.52], [0.55, 4.43, 36.5], [2.6, 6.65, 36.43], [2.9, 6.65, 33.38], [0.14, 4.43, 33.42], [0.71, 8.87, 30.05], [2.77, 6.65, 29.94], [3.42, 6.64, 26.87], [0.62, 4.44, 26.85], [0.55, 8.87, 36.5], [2.6, 2.22, 36.43], [2.9, 2.21, 33.38], [0.14, 8.87, 33.42], [0.69, 4.43, 29.91], [2.76, 2.22, 29.93], [3.44, 2.22, 26.86], [0.54, 8.86, 27.01]], "relaxed_positions_A": [[3.15, 6.3, 6.71], [3.15, 2.57, 6.71], [4.65, 5.89, 7.07], [4.65, 2.98, 7.07], [0.42, 4.44, 6.7], [2.53, 0.0, 7.6], [2.44, 7.27, 7.87], [2.44, 1.61, 7.87], [0.77, 6.82, 8.09], [0.77, 2.06, 8.09], [3.17, 1.9, 9.46], [3.17, 6.98, 9.46], [4.85, 1.57, 9.59], [4.85, 7.3, 9.58], [0.31, 8.87, 9.83], [2.67, 4.44, 10.33], [2.43, 2.86, 10.67], [2.43, 6.02, 10.67], [0.75, 2.5, 10.83], [0.75, 6.38, 10.83], [3.17, 6.37, 12.19], [3.17, 2.51, 12.19], [4.85, 6.0, 12.34], [4.85, 2.87, 12.34], [0.25, 4.44, 12.68], [2.68, 0.0, 13.08], [2.42, 7.31, 13.42], [2.42, 1.57, 13.42], [0.75, 6.94, 13.57], [0.75, 1.93, 13.57], [3.17, 1.93, 14.93], [3.17, 6.94, 14.93], [4.85, 1.57, 15.08], [4.85, 7.31, 15.08], [0.25, 0.0, 15.42], [2.68, 4.44, 15.83], [2.42, 2.87, 16.17], [2.42, 6.0, 16.17], [0.75, 2.51, 16.31], [0.75, 6.37, 16.31], [3.17, 6.37, 17.68], [3.17, 2.51, 17.68], [4.85, 6.0, 17.83], [4.85, 2.87, 17.83], [0.25, 4.44, 18.17], [2.68, 0.0, 18.57], [2.42, 7.31, 18.91], [2.42, 1.57, 18.91], [0.75, 6.94, 19.06], [0.75, 1.93, 19.06], [3.17, 1.93, 20.42], [3.17, 6.95, 20.42], [4.85, 1.57, 20.58], [4.85, 7.3, 20.57], [0.26, 0.0, 20.92], [2.72, 4.44, 21.35], [2.42, 2.87, 21.66], [2.42, 6.0, 21.66], [0.75, 2.54, 21.79], [0.75, 6.34, 21.79], [3.19, 6.41, 23.17], [3.19, 2.46, 23.17], [0.02, 6.04, 23.35], [0.02, 2.84, 23.35], [0.18, 4.44, 23.69], [2.79, -0.0, 24.37], [2.33, 7.31, 24.34], [2.33, 1.56, 24.34], [0.73, 6.97, 24.55], [0.73, 1.9, 24.55], [0.56, 4.44, 36.45], [2.61, 6.65, 36.37], [2.9, 6.65, 33.32], [0.14, 4.43, 33.36], [0.66, 8.87, 30.02], [2.73, 6.65, 29.92], [3.37, 6.63, 26.86], [0.58, 4.43, 26.85], [0.56, 8.87, 36.45], [2.61, 2.22, 36.37], [2.9, 2.21, 33.32], [0.14, 8.87, 33.36], [0.66, 4.43, 29.92], [2.73, 2.21, 29.92], [3.37, 2.23, 26.86], [0.5, 8.87, 26.96]], "largest_force_eV_per_A": 0.074}, "notes_on_the_results": {"known_limit": "So thin a slab of Bi(01-12) tends to pair its four planes into two bilayers, and then lacks the bulk's interior. Against measurements of liquid metals on crystals with a gap, this method's works of separation did worse than predicting no change. They are those of ideal, clean faces, and can be many times the measured ones, above all on diamond, SiC and nitrides. Where a line on other endings gives only their values, their warnings weren't printed. Such an ending may have a field, charge in its bands, next to no gap or rearranged atoms, as about half of those in a test of junctions did."}, "run_times": ["structure search with the learned potential PET-MAD and D3 (86 atoms): 353 s on 16 vCPUs (AMD EPYC).", "r²SCAN+rVV10 potentials and edges of a bulk crystal in our DFT code (10 atoms): 12 s on 16 vCPUs (AMD EPYC).", "HSE06 band edges of a bulk crystal in our DFT code (10 atoms): 7 s on 16 vCPUs (AMD EPYC).", "r²SCAN+rVV10 relaxation of a slab in our DFT code, 5 runs (16 to 86 atoms): 32 to 472 s each on 16 vCPUs (AMD EPYC, Intel Xeon).", "r²SCAN+rVV10 single point of a slab in our DFT code, 5 runs (16 to 86 atoms): 24 to 104 s each on 16 vCPUs (AMD EPYC, Intel Xeon)."]}